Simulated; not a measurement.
{"material": "Pm-3m LaAlO₃(100) on Fm-3m SrTe(100)", "family": "junctions of semiconductors and insulators", "design": {"substrate": "SrTe", "film": "LaAlO3 Pm-3m", "fit": 1}, "method": "One abrupt interface between two stoichiometric slabs in vacuum, at 0 K, with the film strained to the substrate. Indices are on the axes of each space group's standard setting. Each crystal was relaxed beforehand in r²SCAN+rVV10 in VASP. The learned potential PET-MAD ranked its faces and endings, and with D3 chose the arrangement, and but for magnetic metals and some other magnets set the film's thinning and inner displacements and each slab's far face, which DFT holds as they are. r²SCAN+rVV10 in our DFT code (PAW, 480 eV, dipole correction) relaxed up to 6 Å on each side of the interface, and the same atoms of each slab alone, for up to three pairs of endings. The values are those of the pair with the highest work of separation less the cost of its two cuts, which is the potential's less what the bare slabs gain in DFT. Band edges are those of the unstrained bulk crystals in HSE06, plus any spin–orbit shift from r²SCAN in VASP, lined up by the atoms' potentials in each slab's middle, and followed to the interface along any field there.", "check_against_measurements": {"summary": "The valence offsets were compared with published measurements on 103 pairs, whatever face was measured, and the conduction offsets on 40, many of them derived from measured gaps. They were 0.91 and 0.93 eV off (root mean square). Half of the valence offsets were within 0.38 eV, but 19 missed by over 1 eV, and the worst by 3.9 eV. Sorted afterwards, those with a face that is said to be made neutral by a partly filled plane, or with a warning of a field, did no better than predicting no change, and those with a gap of over 6 eV were about 1.2 eV off. The work and the dipole are unchecked. About a fifth of the library was added after this comparison: most of its magnets, ordered alloys and semimetals, every crystal of over 24 atoms, and those with Pr, Nd or a noble gas.", "properties": {"valence offset": {"bar": "missed, with a mean error in a change of 0.92 eV, against a bar of 0.35 and 1.76 for predicting no change", "least_change_taken_as_resolved": "0.95 eV"}, "conduction offset": {"bar": "missed, with a mean error in a change of 0.70 eV, against a bar of 0.35 and 1.42 for predicting no change", "least_change_taken_as_resolved": "0.95 eV"}}}, "known_limit": "Our DFT code often warns that a k-mesh, which is shifted off Γ, lacks the crystal's symmetry. For 107 bulk crystals with that warning, the HSE06 gaps were within 0.1 eV of VASP's. Its effect on the slabs is untested.", "warnings": ["Nothing tests how far the two crystals would react in time, or whether this interface could be grown. Other faces, endings or oxygen contents can give very different values."], "caution": "Some of these results are doubtful; see the notes after them.", "substrate": {"formula": "SrTe", "space_group": "Fm-3m", "lattice_lengths_A": [6.679, 6.679, 6.679], "face": "(100)", "cells_in_the_ending": 1, "outer_planes_before_relaxing": "SrTe, SrTe at 3.3 Å", "on_the_relaxed_bare_face": "each element's outermost atom lies at a depth of 0.0 Å for Te and 0.1 Å for Sr", "hse06_gap_eV": 2.2, "r2scan_rvv10_gap_without_spin_orbit_coupling_eV": 2.1, "spin_orbit_coupling_included": true, "bare_ionisation_energy_eV": 4.62, "bare_electron_affinity_eV": 2.42}, "film": {"formula": "LaAlO3", "space_group": "Pm-3m", "lattice_lengths_A": [3.775, 3.775, 3.775], "face": "(100)", "cells_in_the_ending": 4, "outer_planes_before_relaxing": "O, La₄O₄ at 1.9 Å", "on_the_relaxed_bare_face": "each element's outermost atom lies at a depth of 0.0 Å for O, 1.3 Å for La and 3.3 Å for Al", "note": "The lattice lengths are the unstrained crystal's, and the bare levels the strained film's.", "hse06_gap_eV": 4.87, "r2scan_rvv10_gap_without_spin_orbit_coupling_eV": 4.0, "spin_orbit_coupling_included": true, "bare_ionisation_energy_eV": 6.27, "bare_electron_affinity_eV": 1.4}, "fit": "8 cells of LaAlO₃(100) on 5 of SrTe(100), with [01-1] along [01-3], in 111.5 Å² and 260 atoms; the film is strained by −1.1% and −1.1% in the plane and +1.0% along its normal", "values": {"valence_offset_eV": -2.25, "conduction_offset_eV": 0.42, "work_of_separation_J_per_m2": 0.75, "shortest_distance_across_A": 2.26, "interface_dipole_eV": -0.59, "alignment": "straddling (type I), with the lower conduction edge in SrTe and the higher valence edge in SrTe"}, "standard_errors": {}, "definitions": {"valence_offset_eV": "The film's valence edge less the substrate's.", "conduction_offset_eV": "The film's conduction edge less the substrate's.", "work_of_separation_J_per_m2": "The energy to part the interface into two relaxed slabs, with the film still strained.", "shortest_distance_across_A": "The shortest distance between an atom of the substrate and one of the film.", "interface_dipole_eV": "How far joining raises the film's levels against the substrate's, from where a common vacuum level puts them."}, "search": ["the learned potential PET-MAD, with D3's dispersion, relaxed 30 placings of 3 pairs of endings, and has a work of separation of 0.81 J/m² for this one", "SrTe ends, before relaxing and in one cell of its face, in SrTe, SrTe at 3.3 Å", "LaAlO₃(100) is made neutral by a partly filled outer plane, and ends, before relaxing and in 4 cells of its face, in O, La₄O₄ at 1.9 Å"], "other_endings": ["in the same DFT with LaAlO₃ ending in Al₄O₇, La₄O₄ at 1.9 Å, which ranks 0.15 J/m² behind: valence offset −2.70 eV, conduction offset −0.03 eV, dipole −0.16 eV and work of separation 0.61 J/m², with a bare ionisation energy of 7.15 eV for LaAlO₃ and O–Sr nearest across (its joined cell's furthest atom, of O, moved 2.40 Å; less sure, for a rearranged joined cell and a rearranged bare slab)"], "bonding": "shortest distance across 2.26 Å (O–Sr, the film's atom first); contacts within 1.17 times their covalent radii and 0.7 Å of both atoms' shortest: O–Sr 2.7 per nm² at 2.26–2.38 Å, La–Te 5.4 per nm² at 3.36–3.82 Å, La–Sr 0.9 per nm² at 4.03 Å", "structure": {"cell_A": [[4.723, 9.446, 0.0], [-9.446, 4.723, 0.0], [0.0, 0.0, 50.4]], "symbols": "Sr Te Sr Te Sr Te Sr Te Sr Te Sr Te Sr Te Sr Te Sr Te Sr Te Sr Te Sr Te Sr Te Sr Te Sr Te Sr Te Sr Te Sr Te Sr Te Sr Te Sr Te Sr Te Sr Te Sr Te Sr Te Sr Te Sr Te Sr Te Sr Te Sr Te Al O O Al O O Al O O Al O La O La O La O La O Al O O Al O O Al O O Al O O La O La O La O La O Al O O Al O O Al O O Al O O La O La O La O La O Al O O Al O O Al O O Al O O La O La O La O La O Al O O Al O O Al O O Al O O La O La O La O La O O Al O O Al O O Al O O Al O La O La O La O La O Al O O Al O O Al O O Al O O La O La O La O La O Al O O Al O O Al O O Al O O La O La O La O La O Al O O Al O O Al O O Al O O La O La O La O La O Al O O Al O O Al O O Al O O La O La O La O La O O", "substrate_atoms": 60, "positions_from_the_learned_potential_A": [[-2.36, 7.09, 6.7], [-4.72, 4.73, 6.58], [-4.72, 4.73, 9.92], [-2.36, 7.09, 9.96], [-2.36, 7.08, 13.27], [-4.72, 4.72, 13.27], [-4.72, 4.72, 16.61], [-2.36, 7.08, 16.61], [-2.33, 7.03, 19.93], [-4.74, 4.71, 19.8], [-4.74, 4.71, 22.92], [-2.3, 6.66, 23.16], [-2.36, 11.81, 6.7], [-4.72, 9.45, 6.58], [-4.72, 9.45, 9.92], [-2.36, 11.81, 9.96], [-2.36, 11.81, 13.27], [-4.72, 9.45, 13.27], [-4.72, 9.45, 16.61], [-2.36, 11.81, 16.61], [-2.41, 11.85, 19.98], [-4.67, 9.44, 19.99], [-4.15, 9.51, 23.39], [-2.48, 12.27, 23.25], [-7.08, 7.09, 6.7], [-9.44, 4.73, 6.58], [-9.44, 4.73, 9.92], [-7.08, 7.09, 9.96], [-7.08, 7.08, 13.27], [-9.45, 4.72, 13.27], [0.0, 0.0, 16.61], [-7.08, 7.08, 16.61], [-7.05, 7.11, 20.02], [-0.03, 0.06, 19.96], [-0.19, 0.1, 23.32], [-6.88, 7.16, 23.52], [2.37, 7.09, 6.7], [0.0, 4.73, 6.58], [0.01, 4.73, 9.92], [2.36, 7.09, 9.96], [2.36, 7.08, 13.27], [0.0, 4.72, 13.27], [0.0, 4.72, 16.61], [2.36, 7.08, 16.61], [2.39, 7.08, 20.02], [0.03, 4.67, 19.8], [0.13, 4.58, 23.03], [2.43, 7.04, 23.37], [-2.36, 2.36, 6.7], [0.0, 9.45, 6.58], [0.01, 9.45, 9.92], [-2.36, 2.37, 9.96], [-2.36, 2.36, 13.27], [0.0, 9.45, 13.27], [0.0, 9.45, 16.61], [-2.36, 2.36, 16.61], [-2.4, 2.32, 19.98], [-0.04, 9.43, 19.95], [-0.23, 9.27, 23.31], [-2.59, 2.25, 23.41], [-6.59, 6.04, 43.76], [1.01, 6.49, 43.82], [2.29, 9.0, 43.8], [4.09, 9.6, 43.76], [-2.26, 5.4, 43.82], [-8.34, 5.46, 43.7], [1.85, 4.92, 43.66], [-7.32, 7.88, 43.82], [-3.61, 3.1, 43.54], [-1.99, 3.64, 43.66], [-1.15, 2.06, 43.82], [-4.22, 4.93, 41.91], [-6.51, 6.06, 41.9], [-0.68, 6.11, 41.92], [4.01, 9.57, 41.9], [1.72, 10.71, 41.91], [1.49, 4.79, 41.9], [0.54, 2.44, 41.92], [-1.63, 3.75, 41.9], [-6.56, 6.05, 39.98], [1.12, 6.65, 40.0], [2.29, 9.0, 39.96], [4.05, 9.59, 39.98], [-2.45, 5.46, 40.0], [-8.33, 5.45, 40.03], [1.68, 4.86, 40.0], [-7.14, 7.82, 40.0], [-3.61, 3.09, 40.1], [-1.82, 3.69, 40.0], [-1.26, 1.9, 40.0], [-0.07, 4.28, 39.88], [-4.2, 4.87, 38.1], [-6.56, 6.05, 38.1], [-0.66, 6.05, 38.1], [4.06, 9.59, 38.1], [1.7, 10.77, 38.1], [1.7, 4.87, 38.1], [0.52, 2.51, 38.1], [-1.84, 3.69, 38.1], [-6.56, 6.05, 36.2], [1.11, 6.64, 36.2], [2.29, 9.0, 36.19], [4.06, 9.59, 36.2], [-2.43, 5.46, 36.2], [-8.34, 5.46, 36.19], [1.7, 4.87, 36.2], [-7.15, 7.82, 36.2], [-3.61, 3.1, 36.19], [-1.84, 3.69, 36.2], [-1.25, 1.92, 36.2], [-0.07, 4.28, 36.19], [-4.2, 4.87, 34.29], [-6.56, 6.05, 34.29], [-0.66, 6.05, 34.29], [4.06, 9.59, 34.29], [1.7, 10.77, 34.29], [1.7, 4.87, 34.29], [0.52, 2.51, 34.29], [-1.84, 3.69, 34.29], [-6.56, 6.05, 32.38], [1.11, 6.64, 32.38], [2.29, 9.0, 32.38], [4.06, 9.59, 32.38], [-2.43, 5.46, 32.38], [-8.34, 5.46, 32.38], [1.7, 4.87, 32.38], [-7.15, 7.82, 32.38], [-3.61, 3.1, 32.38], [-1.84, 3.69, 32.38], [-1.25, 1.92, 32.38], [-0.07, 4.28, 32.38], [-4.21, 4.87, 30.53], [-6.57, 6.06, 30.5], [-0.65, 6.06, 30.48], [4.02, 9.58, 30.45], [1.7, 10.75, 30.5], [1.62, 4.85, 30.47], [0.52, 2.5, 30.5], [-1.75, 3.68, 30.48], [-6.59, 6.04, 28.6], [1.15, 6.67, 28.54], [2.31, 9.04, 28.43], [4.08, 9.61, 28.5], [-2.47, 5.45, 28.65], [-8.32, 5.38, 28.62], [1.71, 4.89, 28.58], [-7.19, 7.8, 28.57], [-3.61, 3.07, 28.76], [-1.84, 3.69, 28.59], [-1.21, 1.92, 28.49], [-0.08, 4.33, 28.4], [-4.18, 4.89, 26.89], [-6.52, 5.94, 26.69], [-0.74, 6.07, 26.56], [4.25, 9.59, 26.42], [1.67, 10.88, 26.77], [2.05, 4.92, 26.72], [0.5, 2.74, 26.53], [-2.16, 3.64, 26.73], [-0.09, 4.42, 25.26], [0.49, 8.4, 43.76], [-6.08, 4.13, 43.82], [-4.79, 6.64, 43.8], [-2.99, 7.24, 43.76], [-4.62, 12.49, 43.82], [-1.25, 7.82, 43.7], [-0.51, 12.0, 43.66], [-0.24, 10.24, 43.82], [-5.97, 10.18, 43.54], [-4.36, 10.72, 43.66], [-3.51, 9.15, 43.82], [2.86, 7.29, 41.91], [0.57, 8.42, 41.9], [-3.04, 13.2, 41.92], [-3.08, 7.21, 41.9], [-5.36, 8.35, 41.91], [-0.87, 11.88, 41.9], [-1.82, 9.53, 41.92], [-3.99, 10.84, 41.9], [0.53, 8.41, 39.98], [-5.96, 4.29, 40.0], [-4.79, 6.64, 39.96], [-3.03, 7.22, 39.98], [-4.81, 12.54, 40.0], [-1.25, 7.82, 40.03], [-0.68, 11.94, 40.0], [-0.06, 10.18, 40.0], [-5.97, 10.18, 40.1], [-4.18, 10.78, 40.0], [-3.62, 8.99, 40.0], [-2.43, 11.36, 39.88], [2.88, 7.23, 38.1], [0.52, 8.41, 38.1], [-3.02, 13.13, 38.1], [-3.02, 7.23, 38.1], [-5.38, 8.41, 38.1], [-0.66, 11.95, 38.1], [-1.84, 9.59, 38.1], [-4.2, 10.77, 38.1], [0.52, 8.41, 36.2], [-5.97, 4.28, 36.2], [-4.79, 6.64, 36.19], [-3.02, 7.23, 36.2], [-4.79, 12.54, 36.2], [-1.25, 7.82, 36.19], [-0.66, 11.95, 36.2], [-0.07, 10.18, 36.2], [-5.97, 10.18, 36.19], [-4.2, 10.77, 36.2], [-3.61, 9.0, 36.2], [-2.43, 11.36, 36.19], [2.88, 7.23, 34.29], [0.52, 8.41, 34.29], [-3.02, 13.13, 34.29], [-3.02, 7.23, 34.29], [-5.38, 8.41, 34.29], [-0.66, 11.95, 34.29], [-1.84, 9.59, 34.29], [-4.2, 10.77, 34.29], [0.52, 8.41, 32.38], [-5.97, 4.28, 32.38], [-4.79, 6.64, 32.38], [-3.02, 7.23, 32.38], [-4.79, 12.54, 32.38], [-1.25, 7.82, 32.38], [-0.66, 11.95, 32.38], [-0.07, 10.18, 32.38], [-5.97, 10.18, 32.38], [-4.2, 10.77, 32.38], [-3.61, 9.0, 32.38], [-2.43, 11.36, 32.38], [2.88, 7.25, 30.49], [0.57, 8.42, 30.46], [-3.03, 13.13, 30.51], [-3.03, 7.23, 30.5], [-5.38, 8.41, 30.52], [-0.72, 11.91, 30.5], [-1.84, 9.59, 30.5], [-4.15, 10.82, 30.49], [0.51, 8.41, 28.5], [-5.94, 4.28, 28.64], [-4.81, 6.65, 28.63], [-3.01, 7.23, 28.61], [-4.83, 12.54, 28.49], [-1.25, 7.81, 28.64], [-0.66, 11.94, 28.6], [-0.06, 10.19, 28.58], [-5.96, 10.16, 28.77], [-4.22, 10.77, 28.57], [-3.63, 9.0, 28.61], [-2.46, 11.41, 28.49], [2.88, 7.17, 26.71], [0.46, 8.41, 26.56], [-2.97, 13.21, 26.76], [-3.08, 7.16, 26.72], [-5.41, 8.38, 26.86], [-0.53, 12.05, 26.68], [-1.9, 9.58, 26.71], [-4.39, 10.65, 26.62], [-2.13, 9.44, 24.62]], "relaxed_positions_A": [[-2.36, 7.09, 6.7], [-4.72, 4.73, 6.58], [-4.72, 4.73, 9.92], [-2.36, 7.09, 9.96], [-2.36, 7.08, 13.27], [-4.72, 4.72, 13.27], [-4.72, 4.72, 16.61], [-2.36, 7.08, 16.61], [-2.33, 7.05, 19.92], [-4.73, 4.72, 19.8], [-4.74, 4.74, 22.92], [-2.29, 6.66, 23.16], [-2.36, 11.81, 6.7], [-4.72, 9.45, 6.58], [-4.72, 9.45, 9.92], [-2.36, 11.81, 9.96], [-2.36, 11.81, 13.27], [-4.72, 9.45, 13.27], [-4.72, 9.45, 16.61], [-2.36, 11.81, 16.61], [-2.4, 11.85, 19.97], [-4.67, 9.46, 20.01], [-4.13, 9.54, 23.4], [-2.48, 12.32, 23.31], [-7.08, 7.09, 6.7], [-9.44, 4.73, 6.58], [-9.44, 4.73, 9.92], [-7.08, 7.09, 9.96], [-7.08, 7.08, 13.27], [-9.45, 4.72, 13.27], [0.0, 0.0, 16.61], [-7.08, 7.08, 16.61], [-7.04, 7.12, 19.99], [-0.02, 0.07, 19.96], [-0.19, 0.14, 23.28], [-6.86, 7.19, 23.53], [2.37, 7.09, 6.7], [0.0, 4.73, 6.58], [0.01, 4.73, 9.92], [2.36, 7.09, 9.96], [2.36, 7.08, 13.27], [0.0, 4.72, 13.27], [0.0, 4.72, 16.61], [2.36, 7.08, 16.61], [2.39, 7.09, 20.0], [0.04, 4.68, 19.83], [0.15, 4.59, 23.06], [2.46, 7.04, 23.39], [-2.36, 2.36, 6.7], [0.0, 9.45, 6.58], [0.01, 9.45, 9.92], [-2.36, 2.37, 9.96], [-2.36, 2.36, 13.27], [0.0, 9.45, 13.27], [0.0, 9.45, 16.61], [-2.36, 2.36, 16.61], [-2.4, 2.34, 19.96], [-0.04, 9.44, 19.98], [-0.19, 9.23, 23.33], [-2.6, 2.26, 23.43], [-6.6, 6.03, 43.82], [1.0, 6.48, 43.88], [2.29, 8.99, 43.86], [4.09, 9.59, 43.82], [-2.26, 5.4, 43.88], [-8.34, 5.45, 43.75], [1.85, 4.91, 43.72], [-7.33, 7.87, 43.88], [-3.62, 3.09, 43.6], [-2.0, 3.63, 43.72], [-1.15, 2.06, 43.88], [-4.23, 4.92, 41.97], [-6.52, 6.06, 41.96], [-0.69, 6.11, 41.97], [4.0, 9.56, 41.96], [1.72, 10.71, 41.97], [1.49, 4.79, 41.95], [0.54, 2.43, 41.97], [-1.64, 3.75, 41.95], [-6.56, 6.04, 40.03], [1.12, 6.64, 40.05], [2.29, 8.99, 40.02], [4.05, 9.58, 40.03], [-2.45, 5.45, 40.05], [-8.34, 5.45, 40.08], [1.67, 4.85, 40.05], [-7.15, 7.81, 40.05], [-3.62, 3.09, 40.16], [-1.82, 3.69, 40.05], [-1.26, 1.9, 40.05], [-0.07, 4.27, 39.93], [-4.21, 4.86, 38.16], [-6.57, 6.04, 38.16], [-0.66, 6.04, 38.16], [4.06, 9.58, 38.16], [1.7, 10.76, 38.16], [1.7, 4.86, 38.16], [0.52, 2.5, 38.16], [-1.85, 3.68, 38.16], [-6.57, 6.04, 36.25], [1.11, 6.63, 36.25], [2.29, 8.99, 36.25], [4.06, 9.58, 36.25], [-2.43, 5.45, 36.25], [-8.34, 5.45, 36.25], [1.7, 4.86, 36.25], [-7.16, 7.81, 36.25], [-3.62, 3.09, 36.25], [-1.85, 3.68, 36.25], [-1.25, 1.91, 36.25], [-0.07, 4.27, 36.25], [-4.21, 4.86, 34.35], [-6.57, 6.04, 34.35], [-0.66, 6.04, 34.35], [4.06, 9.58, 34.35], [1.7, 10.76, 34.35], [1.7, 4.86, 34.35], [0.52, 2.5, 34.35], [-1.85, 3.68, 34.35], [-6.57, 6.04, 32.44], [1.11, 6.63, 32.44], [2.29, 8.99, 32.44], [4.06, 9.58, 32.44], [-2.43, 5.45, 32.44], [-8.34, 5.45, 32.44], [1.7, 4.86, 32.44], [-7.16, 7.81, 32.44], [-3.62, 3.09, 32.44], [-1.85, 3.68, 32.44], [-1.25, 1.91, 32.44], [-0.07, 4.27, 32.44], [-4.21, 4.86, 30.57], [-6.58, 6.05, 30.55], [-0.66, 6.05, 30.51], [4.02, 9.57, 30.5], [1.7, 10.74, 30.54], [1.61, 4.84, 30.52], [0.52, 2.49, 30.53], [-1.75, 3.68, 30.52], [-6.6, 6.03, 28.64], [1.18, 6.68, 28.58], [2.29, 9.07, 28.48], [4.08, 9.6, 28.54], [-2.51, 5.43, 28.7], [-8.31, 5.34, 28.67], [1.71, 4.89, 28.61], [-7.23, 7.79, 28.6], [-3.61, 3.04, 28.81], [-1.85, 3.68, 28.62], [-1.18, 1.93, 28.54], [-0.1, 4.36, 28.42], [-4.19, 4.88, 26.9], [-6.55, 5.93, 26.73], [-0.74, 6.06, 26.58], [4.24, 9.61, 26.48], [1.67, 10.86, 26.78], [2.06, 4.93, 26.76], [0.5, 2.7, 26.58], [-2.17, 3.64, 26.77], [-0.1, 4.4, 25.3], [0.49, 8.39, 43.82], [-6.08, 4.12, 43.88], [-4.8, 6.63, 43.86], [-3.0, 7.23, 43.82], [-4.63, 12.48, 43.88], [-1.26, 7.81, 43.75], [-0.51, 12.0, 43.72], [-0.24, 10.23, 43.88], [-5.98, 10.18, 43.6], [-4.36, 10.71, 43.72], [-3.52, 9.14, 43.88], [2.86, 7.28, 41.97], [0.57, 8.42, 41.96], [-3.05, 13.19, 41.97], [-3.08, 7.2, 41.96], [-5.37, 8.35, 41.97], [-0.88, 11.87, 41.95], [-1.82, 9.52, 41.97], [-4.0, 10.83, 41.95], [0.52, 8.4, 40.03], [-5.97, 4.28, 40.05], [-4.8, 6.63, 40.02], [-3.03, 7.22, 40.03], [-4.81, 12.54, 40.05], [-1.26, 7.81, 40.08], [-0.69, 11.94, 40.05], [-0.06, 10.17, 40.05], [-5.98, 10.17, 40.16], [-4.18, 10.77, 40.05], [-3.63, 8.98, 40.05], [-2.44, 11.35, 39.93], [2.88, 7.22, 38.16], [0.52, 8.4, 38.16], [-3.03, 13.13, 38.16], [-3.03, 7.22, 38.16], [-5.39, 8.4, 38.16], [-0.66, 11.94, 38.16], [-1.84, 9.58, 38.16], [-4.21, 10.76, 38.16], [0.52, 8.4, 36.25], [-5.98, 4.27, 36.25], [-4.8, 6.63, 36.25], [-3.03, 7.22, 36.25], [-4.8, 12.54, 36.25], [-1.26, 7.81, 36.25], [-0.66, 11.94, 36.25], [-0.07, 10.17, 36.25], [-5.98, 10.17, 36.25], [-4.21, 10.76, 36.25], [-3.62, 8.99, 36.25], [-2.44, 11.35, 36.25], [2.88, 7.22, 34.35], [0.52, 8.4, 34.35], [-3.03, 13.13, 34.35], [-3.03, 7.22, 34.35], [-5.39, 8.4, 34.35], [-0.66, 11.94, 34.35], [-1.84, 9.58, 34.35], [-4.21, 10.76, 34.35], [0.52, 8.4, 32.44], [-5.98, 4.27, 32.44], [-4.8, 6.63, 32.44], [-3.03, 7.22, 32.44], [-4.8, 12.54, 32.44], [-1.26, 7.81, 32.44], [-0.66, 11.94, 32.44], [-0.07, 10.17, 32.44], [-5.98, 10.17, 32.44], [-4.21, 10.76, 32.44], [-3.62, 8.99, 32.44], [-2.44, 11.35, 32.44], [2.88, 7.23, 30.52], [0.57, 8.41, 30.51], [-3.03, 13.12, 30.55], [-3.04, 7.23, 30.55], [-5.38, 8.4, 30.56], [-0.74, 11.91, 30.54], [-1.84, 9.58, 30.54], [-4.14, 10.82, 30.53], [0.51, 8.41, 28.54], [-5.92, 4.28, 28.68], [-4.83, 6.68, 28.67], [-3.02, 7.23, 28.64], [-4.87, 12.52, 28.53], [-1.24, 7.78, 28.66], [-0.66, 11.94, 28.64], [-0.09, 10.17, 28.63], [-5.95, 10.13, 28.82], [-4.23, 10.76, 28.6], [-3.6, 9.0, 28.65], [-2.48, 11.44, 28.52], [2.87, 7.17, 26.73], [0.46, 8.42, 26.59], [-2.98, 13.19, 26.78], [-3.08, 7.15, 26.74], [-5.42, 8.37, 26.86], [-0.53, 12.04, 26.72], [-1.89, 9.57, 26.74], [-4.39, 10.64, 26.65], [-2.1, 9.45, 24.63]], "largest_force_eV_per_A": 0.027}, "notes_on_the_results": {"warnings": ["LaAlO₃'s bare levels, and so the dipole, are those of its partly filled plane, and may be far from a real surface's. So may the line-up, where the crystals hardly bond.", "The joined cell has rearranged, moving an atom of O in LaAlO₃ by 1.9 Å, and another search could end elsewhere.", "The crystals have begun to react or mix, and the values include that. These atoms have lost at least half of their shortest bonds to their own crystal, and are bonded to the other: 1 O of LaAlO₃ (from La to Sr)."]}, "run_times": ["structure search with the learned potential PET-MAD and D3 (260 atoms): 934 s on 16 vCPUs (AMD EPYC).", "r²SCAN+rVV10 potentials and edges of a bulk crystal in our DFT code, 2 runs (2 to 5 atoms): 4 to 7 s each on 16 vCPUs (AMD EPYC).", "HSE06 band edges of a bulk crystal in our DFT code, 2 runs (2 to 5 atoms): 5 to 7 s each on 16 vCPUs (AMD EPYC).", "r²SCAN+rVV10 relaxation of a slab in our DFT code, 5 runs (60 to 260 atoms): 61 to 1,440 s each on 16 vCPUs (Intel Xeon).", "r²SCAN+rVV10 single point of a slab in our DFT code, 5 runs (60 to 260 atoms): 18 to 352 s each on 16 vCPUs (AMD EPYC, Intel Xeon)."]}